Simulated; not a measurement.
{"property": "local vibrational modes of a defect", "host": "polar orthorhombic HfO₂", "formula": "HfO2", "defect": "C on a site of O paired with Sr on a site of Hf", "symbol": "C_O–Sr_Hf", "charge": "+1", "space_group_of_the_host": "Pca2_1", "series": ["Local modes of C on a site of O paired with another defect, in polar orthorhombic HfO₂", "Local modes of C_O–Sr_Hf in polar orthorhombic HfO₂, by charge", "Local modes of C_O–Sr_Hf(+1) across hosts"], "method": "Every value is calculated by DFT, and not measured, in the plane-wave PAW program VASP 6.6.1, and is in the meta-GGA r²SCAN unless it's under another method's name. The cell has 96 sites, on the lattice of r²SCAN in our DFT code, with one mean-value k-point, a cutoff of 500 eV and the PAW files C_GW_new, Hf_sv_GW, O_GW_new and Sr_sv_GW. Its charge has a uniform background, and its forces no correction for that. Each run began with a rough one in PBEsol, from neutral atoms, whose mismatch in charge can set off a BRMIX warning there. The form and spin that it starts from were the lowest at this charge in HSE06, in a search of many sites, shapes and spins in our DFT code, on an earlier build, in which this charge is stable for some Fermi levels. That leaves out states whose carrier spreads into the host's bands. Such a search misses a lower form in about 4% of cases. r²SCAN relaxed that start, and moved the light atom (C#1) by ±0.02 Å along three axes. The other force constants began as the perfect supercell's in r²SCAN, with guessed springs for new bonds. Those that a local mode needs were then calculated, by further moves along it, until at least 95% of it lay along calculated moves. That analysis is by our own code. To compare methods, the screened hybrid HSE06 and the GGAs PBEsol and RPBE were each set to relax the defect in that cell, and to move it there along the highest of those modes, up to three (only the highest of a degenerate set), allowing for a small change in their shape. All keep that one lattice. Each method's own would change its values. There is no dispersion term, spin–orbit coupling, temperature or zero-point expansion of the lattice.", "lab_check": "For modes of heavier atoms, r²SCAN passed a check against 45 measured lines in semiconductors, with none in an oxide. It found no mode for one. Its harmonic values of the rest were 2.0% off on average and 9% at worst, and its changes between defects in one host were 8% off, with the right sign in 269 of the 270 that were over 3%. HSE06 was about 2% off, and PBEsol and RPBE 3 to 4% too low. Over both H and heavier atoms, 45 isotope shifts were 4.6% off. Most of the measured lines were read in abstracts, reviews and tables, and no mode in a gap of the host's bands was among them.", "known_error": "In 95 defects in oxides, nitrides and other crystals with wide gaps, a cell of about twice this size changed local modes by 0.5% on average and 2.6% at most, but for one that relaxed otherwise. A 2×2×2 k-mesh changed those of about 120 defects by 0.2% on average and 3% at most. Harder PAW files at 950 eV changed 115 defects' modes by 0.5% on average and 7% at most. Moving every atom changed three defects' by at most 0.2%. A mode near a band's edge can count as local in one cell and not in another, and one can be missed if it's weakly localised, above all in a gap, or if it lies mostly on a displaced neighbour. Under 1,000 cm⁻¹ HSE06's values, which come from its forces, are now and then rough. ", "definitions": "A local mode here lies outside the perfect crystal's phonon bands (over 1% above their top, or in a gap and 2.5% clear of them), and has at least 30% of its kinetic energy on the light atoms and their neighbours. The defect's other atoms may have modes of their own, which are given apart, and only where they were calculated and lie over 2% above the bands. The point group is that of the atoms within about 3 Å of the defect, to 0.05 Å. Modes that it makes degenerate are given as one, at their mean, since the cell's shape and its k-points can split them, and can lower the point group too. Wavenumbers are harmonic unless they're called anharmonic, and are for each element's commonest isotope. Whether a mode shows in infrared absorption or Raman scattering isn't calculated. A light atom's force constants and own wavenumbers are with every other atom held, along its three principal axes, and aren't lines of a spectrum. Its quartiles are those of the wavenumbers among which its kinetic energy along that axis is shared once all atoms move. Inside the host's bands these are rough, since they rest mostly on the perfect crystal's force constants, and are no sharp lines. A small v is a vacancy.", "structure_in_r²SCAN": {"shape": "One C lies between the sites, with 2 O at 1.39 to 1.41 Å, 2 Hf at 2.20 to 2.56 Å and 1 Sr at 2.48 Å. One Sr lies on a 7-fold site of Hf, with 7 O at 2.25 to 2.81 Å and 1 C at 2.48 Å. A 3-fold site of O is empty, 1.57 Å from the C and 1.88 Å from the Sr. Those two atoms are 2.48 Å apart.", "point_group": "C1", "atoms_Å": {"C#1": "0.000 0.000 0.000", "O#2": "-1.084 0.864 0.070", "O#3": "-0.466 -1.317 -0.221", "Hf#4": "1.012 -0.483 -1.888", "Sr#5": "0.823 2.113 0.997", "Hf#6": "-2.238 -0.588 1.087"}, "largest_force_left_eV/Å": 0.006}, "electrons_in_r²SCAN": {"net_spin_μB": 1, "moments_in_the_atoms'_spheres_μB": {"C#1": 0.4, "O#2": 0.08, "O#3": 0.07, "Hf#4": 0.11}, "least_gap_within_one_spin_at_the_k_point_eV": 3.25, "energies_of_other_net_spins_above_it_unrelaxed_eV": {"3 μB": 4.9}}, "top_of_the_host's_phonon_bands_in_r²SCAN": "786 cm⁻¹, from the force constants of a perfect cell of 144 sites. Those lack the long-range field of the longest longitudinal optical waves, which may lie higher, or in a gap. Without that field a gap among the optical bands can also close, and a mode in it then isn't listed.", "local_modes": [{"r²SCAN_wavenumber_cm⁻¹": 1073, "degeneracy": 1, "lies": "36% above the host's phonon bands", "shares_of_its_kinetic_energy": {"C#1": 0.63, "O#2": 0.28, "O#3": 0.09}, "moves_for_a_longest_of_1": {"C#1": "0.99 -0.07 -0.14", "O#2": "-0.49 0.29 0.00", "O#3": "-0.19 -0.25 -0.05"}, "changes_of_bonds_with_those_moves": {"C#1–O#2": 1.39, "C#1–O#3": 0.54, "C#1–Hf#4": -0.61, "C#1–Sr#5": -0.21, "C#1–Hf#6": 0.91}, "isotopes_in_r²SCAN": [{"change": "¹³C in place of ¹²C at C#1", "wavenumber_cm⁻¹": 1047, "shift_cm⁻¹": -26.2}, {"change": "¹⁸O in place of ¹⁶O at O#2", "wavenumber_cm⁻¹": 1057, "shift_cm⁻¹": -15.9}], "by_method_cm⁻¹": {"r²SCAN": 1073, "HSE06": 1127, "PBEsol": 1072, "RPBE": 1048}, "methods'_range_as_%_of_their_mean": 7.3}, {"r²SCAN_wavenumber_cm⁻¹": 976, "degeneracy": 1, "lies": "24% above the host's phonon bands", "motion": "C#1 moves to and fro between O#2 and O#3, lengthening one distance as it shortens the other: an asymmetric stretch.", "shares_of_its_kinetic_energy": {"C#1": 0.65, "O#3": 0.25, "O#2": 0.06}, "moves_for_a_longest_of_1": {"C#1": "0.06 0.97 0.22", "O#2": "0.12 -0.23 0.01", "O#3": "-0.23 -0.48 -0.05"}, "changes_of_bonds_with_those_moves": {"C#1–O#2": -0.81, "C#1–O#3": 1.49, "C#1–Hf#4": 0.38, "C#1–Sr#5": -0.96, "C#1–Hf#6": 0.18}, "isotopes_in_r²SCAN": [{"change": "¹³C in place of ¹²C at C#1", "wavenumber_cm⁻¹": 951, "shift_cm⁻¹": -24.7}, {"change": "¹⁸O in place of ¹⁶O at O#3", "wavenumber_cm⁻¹": 962, "shift_cm⁻¹": -14.0}], "by_method_cm⁻¹": {"r²SCAN": 976, "HSE06": 1034, "PBEsol": 984, "RPBE": 966}, "methods'_range_as_%_of_their_mean": 6.9}], "light_atoms_in_r²SCAN": [{"atom": "C#1", "neighbours_Å": {"O#2": 1.388, "O#3": 1.415, "Hf#4": 2.196, "Sr#5": 2.478, "Hf#6": 2.556}, "principal_axes": [{"axis": "-0.96 0.16 0.23", "force_constant_eV/Å²": 35.7, "own_wavenumber_cm⁻¹": 900, "quartiles_cm⁻¹": [530, 1070, 1070]}, {"axis": "-0.21 -0.96 -0.19", "force_constant_eV/Å²": 29.9, "own_wavenumber_cm⁻¹": 823, "quartiles_cm⁻¹": [420, 980, 980]}, {"axis": "0.19 -0.23 0.96", "force_constant_eV/Å²": 9.47, "own_wavenumber_cm⁻¹": 463, "quartiles_cm⁻¹": [360, 490, 510]}]}], "bonds_by_method_Å": {"mean from C#1 to O#2 and O#3": {"r²SCAN": 1.401, "HSE06": 1.388, "PBEsol": 1.396, "RPBE": 1.407}}, "host_crystal": {"primitive_cell_Å": ["0.0000 5.0301 0.0000", "0.0000 0.0000 5.0588", "5.2461 0.0000 0.0000"], "supercell_matrices": {"96 sites": [[0, 0, 2], [1, 2, 0], [-2, 0, 1]]}}, "run_times": ["r²SCAN relaxation, force constants and local modes, in VASP, in the small cell (96 atoms): 4,792 s on 32 vCPUs (Intel Xeon).", "HSE06 relaxation and displacements, in VASP, in the small cell (96 atoms): 12,535 s on 32 vCPUs (AMD EPYC).", "PBEsol relaxation and displacements, in VASP, in the small cell (96 atoms): 1,111 s on 32 vCPUs (Intel Xeon).", "RPBE relaxation and displacements, in VASP, in the small cell (96 atoms): 1,691 s on 32 vCPUs (Intel Xeon).", "r²SCAN single point at another spin, in VASP, in the small cell (96 atoms): 322 s on 32 vCPUs (AMD EPYC)."]}